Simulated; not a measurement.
{"series": "The ideal strength of wurtzite GaN in tension along [2 -1 -1 0], by pressure", "what_changes": "the hydrostatic pressure", "about": "These values are gathered from the members' own records, and the series may have further members that aren't given here. A pair of members is compared in the methods that have both. The methods disagree on it if two put it in opposite orders, each by more than any stated margin, and it's otherwise too close to tell if one is within that margin. Signs are counted likewise. A percentage is null where the mean size is within the margin. Agreement between methods doesn't show that they're right.", "quantities": [{"quantity": "the peak stress, in GPa", "methods_and_checks": [{"for": ["-2 GPa", "4 GPa", "8 GPa"], "about": "The ideal strength is the first peak of the true stress against the engineering strain, along a path that keeps the cell's periodicity and the symmetry that the load leaves. It is an upper bound for a crystal with no defects, and real ones usually fail far below it. Each functional followed its own path in VASP 6.6.1 (a patched build), but any value of HSE06's is an estimate from a single point. Values of this sort haven't been checked against measurements."}, {"for": ["0 GPa"], "about": "The ideal strength is the first peak of the true stress against the engineering strain, along a path that keeps the cell's periodicity and the symmetry that the load leaves. It is an upper bound for a crystal with no defects, and real ones usually fail far below it. Each functional followed its own path in VASP 6.6.1 (a patched build), but any value of HSE06's is an estimate from a single point. On the cases calculated so far, the main method missed its check against published measurements, most of them taken from abstracts or at second hand: the limit in tension should be at least the strength of the best whiskers, nanowires and sheets, and was 2.4 times that at the median of 31 axes. But it was over 10% below in 5, mostly fcc metals along [1 1 0], whose measurements are themselves doubtful. Over all, the order was right in 84% of the pairs whose measurements differ by over 30%."}], "members": [{"member": "-2 GPa", "r2SCAN": 38.3, "PBEsol": 36.1, "RPBE": 31.1, "HSE06": 39.5}, {"member": "0 GPa", "r2SCAN": 39.1, "PBEsol": 36.6, "RPBE": 32.6, "HSE06": 40.4}, {"member": "4 GPa", "r2SCAN": 39.5, "PBEsol": 36.6, "RPBE": 34.3, "HSE06": 40.8}, {"member": "8 GPa", "r2SCAN": 39.1, "PBEsol": 36.2, "RPBE": 34.6, "HSE06": 40.2}], "agreement": {"margin": 0.2, "all methods": {"on_each_member's_sign": {"agree": 4, "disagree": 0}, "on_each_pair's_order": {"agree": 2, "disagree": 2, "too_close_to_tell": 2}}, "PBEsol against r2SCAN": {"on_each_member's_sign": {"agree": 4, "disagree": 0}, "on_each_pair's_order": {"agree": 3, "disagree": 0, "too_close_to_tell": 3}, "mean_difference": -2.62, "mean_absolute_difference_as_percent_of_the_mean_size": 6.7, "mean_absolute_difference_in_changes_between_members_as_percent_of_their_mean_size": 69.4}, "RPBE against r2SCAN": {"on_each_member's_sign": {"agree": 4, "disagree": 0}, "on_each_pair's_order": {"agree": 4, "disagree": 1, "too_close_to_tell": 1}, "mean_difference": -5.85, "mean_absolute_difference_as_percent_of_the_mean_size": 15.0, "mean_absolute_difference_in_changes_between_members_as_percent_of_their_mean_size": 261.1}, "HSE06 against r2SCAN": {"on_each_member's_sign": {"agree": 4, "disagree": 0}, "on_each_pair's_order": {"agree": 5, "disagree": 0, "too_close_to_tell": 1}, "mean_difference": 1.22, "mean_absolute_difference_as_percent_of_the_mean_size": 3.1, "mean_absolute_difference_in_changes_between_members_as_percent_of_their_mean_size": 19.4}}}, {"quantity": "the strain at the peak, in per cent", "methods_and_checks": [{"for": ["-2 GPa", "4 GPa", "8 GPa"], "about": "The ideal strength is the first peak of the true stress against the engineering strain, along a path that keeps the cell's periodicity and the symmetry that the load leaves. It is an upper bound for a crystal with no defects, and real ones usually fail far below it. Each functional followed its own path in VASP 6.6.1 (a patched build), but any value of HSE06's is an estimate from a single point. Values of this sort haven't been checked against measurements."}, {"for": ["0 GPa"], "about": "The ideal strength is the first peak of the true stress against the engineering strain, along a path that keeps the cell's periodicity and the symmetry that the load leaves. It is an upper bound for a crystal with no defects, and real ones usually fail far below it. Each functional followed its own path in VASP 6.6.1 (a patched build), but any value of HSE06's is an estimate from a single point. On the cases calculated so far, the main method missed its check against published measurements, most of them taken from abstracts or at second hand: the limit in tension should be at least the strength of the best whiskers, nanowires and sheets, and was 2.4 times that at the median of 31 axes. But it was over 10% below in 5, mostly fcc metals along [1 1 0], whose measurements are themselves doubtful. Over all, the order was right in 84% of the pairs whose measurements differ by over 30%."}], "members": [{"member": "-2 GPa", "r2SCAN": 25.0, "PBEsol": 25.0, "RPBE": 25.0}, {"member": "0 GPa", "r2SCAN": 25.0, "PBEsol": 25.0, "RPBE": 27.5}, {"member": "4 GPa", "r2SCAN": 23.8, "PBEsol": 22.5, "RPBE": 25.0}, {"member": "8 GPa", "r2SCAN": 22.5, "PBEsol": 21.3, "RPBE": 22.5}], "agreement": {"margin": 2.0, "all methods": {"on_each_member's_sign": {"agree": 4, "disagree": 0}, "on_each_pair's_order": {"agree": 2, "disagree": 0, "too_close_to_tell": 4}}, "PBEsol against r2SCAN": {"on_each_member's_sign": {"agree": 4, "disagree": 0}, "on_each_pair's_order": {"agree": 2, "disagree": 0, "too_close_to_tell": 4}, "mean_difference": -0.625, "mean_absolute_difference_as_percent_of_the_mean_size": 2.6, "mean_absolute_difference_in_changes_between_members_as_percent_of_their_mean_size": null}, "RPBE against r2SCAN": {"on_each_member's_sign": {"agree": 4, "disagree": 0}, "on_each_pair's_order": {"agree": 2, "disagree": 0, "too_close_to_tell": 4}, "mean_difference": 0.925, "mean_absolute_difference_as_percent_of_the_mean_size": 3.8, "mean_absolute_difference_in_changes_between_members_as_percent_of_their_mean_size": null}}}]}